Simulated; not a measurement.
{"formula": "Lu2Ge2O7", "space_group": "Fd-3m", "property": "band gap", "method": {"name": "HSE06, without phonons or spin–orbit coupling, but for the values that name the coupling", "program": "dft"}, "notes": ["HSE06's band edges were sought on its k-mesh, at points where the ground state's bands lie at or near their edges, and where its own levels pointed to a narrower gap. So a place that symmetry doesn't fix is usually taken from those bands, and is only rough.", "Coordinates of k are in the reciprocal axes of the conventional cell."], "structure": {"origin_choice": 2, "cell": {"a": 9.815}, "sites": [["Lu", "16c", 0, 0, 0], ["Ge", "16d", 0.5, 0.5, 0.5], ["O", "8a", 0.125, 0.125, 0.125], ["O", "48f", 0.4218, 0.125, 0.125]], "relaxed_in": "r²SCAN", "starting_structure": "a guess, made by putting other elements into another crystal's structure, and relaxing or resizing it with learned potentials"}, "values": {"band_gap_eV": 5.29, "gap_type": "indirect", "valence_top_at": "near k = (0.67, 0.67, 0)", "conduction_bottom_at": "Γ", "least_direct_gap_eV": 5.49, "least_direct_gap_at": "Γ", "band_gap_with_spin_orbit_eV": 5.24}, "ground_state": {"method": "r²SCAN", "program": "dft", "energy_above_hull_meV_per_atom": 0, "band_gap_eV": 4.11, "magnetic_order": "none"}, "notes_on_the_results": {"notes": ["The gap with spin–orbit coupling is HSE06's, less the 0.05 eV that the coupling takes from the gap in r²SCAN on this structure."], "on_the_method": {"known_error": "In our tests on crystals other than halides to which it gave 4 to 6 eV, HSE06 missed 14 measured band gaps by 0.4 eV on average, nearly always too narrow, and 28 edges of absorption by as much, either way."}}, "run_times": {"this_property": ["HSE06 single point with band energies, 2 runs (22 atoms, 3×3×3 k-mesh): 16 s (bands at 3 k-points) and 22 s (bands at 1 k-point) on 16 vCPUs (AMD EPYC).", "r²SCAN+SOC single point with band energies (22 atoms, 4×4×4 k-mesh, with a search for the band edges over many further k-points): 10 s on 16 vCPUs (AMD EPYC).", "Together these used 13 vCPU-minutes.", "Of these, the runs added for a study of the band edges with spin–orbit coupling (methods run: r²SCAN+SOC) used 2.7 vCPU-minutes.", "A calculation may also rest on runs that weren't added for it."]}}